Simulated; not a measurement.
{"material": "R-3m Ti₅Al₂C₃(0001) on Pmc2₁ InGaN₂(100) [wurtzite (11-20)]", "family": "metals on semiconductors and insulators", "design": {"substrate": "InGaN2", "film": "Ti5Al2C3", "fit": 1}, "method": "One abrupt interface between two stoichiometric slabs in vacuum, at 0 K, with the film strained to the substrate. Indices are on the axes of each space group's standard setting. Each crystal was relaxed beforehand in r²SCAN+rVV10 in VASP. The learned potential PET-MAD ranked its faces and endings, and with D3 chose the arrangement, and but for magnetic metals and some other magnets set the film's thinning and inner displacements and each slab's far face, which DFT holds as they are. r²SCAN+rVV10 in our DFT code (PAW, 480 eV, dipole correction) relaxed up to 6 Å on each side of the interface, and the same atoms of each slab alone, for up to three pairs of endings. The values are those of the pair with the highest work of separation less the cost of its two cuts, which is the potential's less what the bare slabs gain in DFT. Band edges are those of the unstrained bulk crystals in HSE06, plus any spin–orbit shift from r²SCAN in VASP, lined up by the atoms' potentials in each slab's middle, and followed to the interface along any field there.", "check_against_measurements": {"summary": "The barriers were compared with published measurements on 249 pairs, whatever face was measured and with a pair's two barriers related by its measured gap, and were 0.45 eV off for electrons and 0.53 for holes (root mean square), with the largest misses on wide gaps. Their differences between two substrates under one metal beat predicting none, though for electrons only narrowly without the gaps of over 5 eV, but those between two metals on one substrate didn't: they were 0.44 eV off against 0.38, though 70% of those measured at 0.2 eV or more had the right sign. The works were compared with those of 62 pairs, mostly from liquid drops on ceramics or glass and then raised by 28% (the median by which the solid metals' calculated surface energies exceed their liquids' measured surface tensions), and were 0.76 J/m² too high on average, most of all on nitrides, SiC and diamond, and their differences were worse than predicting none (1.04 against 0.54 J/m²). The dipole is unchecked. Where two metals' barriers were calculated to differ by 0.65 eV or more, the measured difference was typically a third of that, so a ranking of metals is the calculation's, and may not hold in real contacts. The 25 electron barriers that were calculated at 0.6 eV or less, with 1.5 eV or more for holes, were 0.5 eV too low on average. About a fifth of the library was added after this comparison: most of its magnets, ordered alloys and semimetals, every crystal of over 24 atoms, and those with Pr, Nd or a noble gas. Eleven electron barriers with those metals, seven of them Cr's, were then 0.77 eV off, or 0.43 without Cr on BN, which was 2.2 eV too low. Three more were stopped unfinished.", "properties": {"electron barrier": {"bar": "missed, with an error in a change of substrate of 0.63 eV, against a bar of 0.40 and 1.31 for predicting no change", "least_change_taken_as_resolved": "0.65 eV"}, "hole barrier": {"bar": "missed, with an error in a change of substrate of 0.80 eV, against a bar of 0.40 and 1.71 for predicting no change", "least_change_taken_as_resolved": "0.8 eV"}}, "failed": {"a barrier's change between two metals on one substrate": "an error of 0.44 eV, against a bar of 0.40 and 0.38 for predicting no change", "work of separation": "an error in a change of 1.04 J/m², against a bar of 0.45 and 0.54 for predicting no change"}}, "known_limit": "Against measurements of liquid metals on crystals with a gap, this method's works of separation did worse than predicting no change. They are those of ideal, clean faces, and can be many times the measured ones, above all on diamond, SiC and nitrides.", "warnings": ["Under this face, InGaN₂'s ordered cell has planes with unlike shares of In and Ga, where a random alloy's are alike. So its bare levels and the values belong to this ordering and ending, and needn't be the alloy's.", "InGaN₂ is a small ordered cell, which stands for a crystal whose mixed atoms are usually disordered. Its gap and band edges may differ from a random one's by a few tenths of an eV.", "Nothing tests how far the two crystals would react in time, or whether this interface could be grown. Other faces, endings or oxygen contents can give very different values."], "caution": "Some of these results are doubtful; see the notes after them.", "substrate": {"formula": "InGaN2", "space_group": "Pmc2_1", "lattice_lengths_A": [3.341, 5.848, 5.45], "face": "(100)", "cells_in_the_ending": 1, "outer_planes_before_relaxing": "In₂N₂, Ga₂N₂ at 1.7 Å", "on_the_relaxed_bare_face": "each element's outermost atom lies at a depth of 0.0 Å for N, 0.1 Å for In and 1.6 Å for Ga", "hse06_gap_eV": 1.59, "r2scan_rvv10_gap_without_spin_orbit_coupling_eV": 0.82, "spin_orbit_coupling_included": true, "bare_ionisation_energy_eV": 5.53, "bare_electron_affinity_eV": 3.94}, "film": {"formula": "Ti5Al2C3", "space_group": "R-3m", "lattice_lengths_A": [3.061, 3.061, 48.44], "face": "(0001)", "cells_in_the_ending": 1, "outer_planes_before_relaxing": "Ti, C at 1.1 Å, Ti at 2.4 Å", "on_the_relaxed_bare_face": "each element's outermost atom lies at a depth of 0.0 Å for Ti, 1.0 Å for C and 7.0 Å for Al", "note": "The lattice lengths are the unstrained crystal's, and the bare levels the strained film's.", "bare_work_function_eV": 4.84}, "fit": "4 cells of Ti₅Al₂C₃(0001) on 1 of InGaN₂(100), with [10-10] along [001], in 31.9 Å² and 96 atoms; the film is strained by +2.8% and −4.5% in the plane and +0.7% along its normal", "values": {"electron_barrier_eV": -0.29, "hole_barrier_eV": 1.89, "work_of_separation_J_per_m2": 4.25, "shortest_distance_across_A": 1.95, "interface_dipole_eV": 1.2}, "standard_errors": {"work_of_separation_J_per_m2": 0.04, "electron_barrier_eV": 0.31, "hole_barrier_eV": 0.31, "interface_dipole_eV": 0.58, "shortest_distance_across_A": 0.13}, "definitions": {"electron_barrier_eV": "The substrate's conduction edge less the Fermi level.", "hole_barrier_eV": "The Fermi level less the substrate's valence edge.", "work_of_separation_J_per_m2": "The energy to part the interface into two relaxed slabs, with the film still strained.", "shortest_distance_across_A": "The shortest distance between an atom of the substrate and one of the film.", "interface_dipole_eV": "How far joining raises the film's levels against the substrate's, from where a common vacuum level puts them.", "standard_errors": "Rough allowances for tied endings, a field in a slab, charge in r²SCAN's bands or a semimetal's gap on the k-mesh. They aren't statistical, and leave out the method's own error."}, "search": ["the learned potential PET-MAD, with D3's dispersion, relaxed 96 placings of 6 pairs of endings, and has a work of separation of 4.47 J/m² for this one", "InGaN₂ ends, before relaxing and in one cell of its face, in In₂N₂, Ga₂N₂ at 1.7 Å", "Ti₅Al₂C₃ ends, before relaxing and in one cell of its face, in Ti, C at 1.1 Å, Ti at 2.4 Å", "InGaN₂'s indices are on its ordered cell's axes, and its (100) is the (11-20) face of its parent wurtzite"], "other_endings": ["in the same DFT with InGaN₂ ending in Ga₂N₂, In₂N₂ at 1.7 Å, which ranks 0.09 J/m² behind: electron barrier −0.48 eV, hole barrier 2.07 eV, dipole +0.20 eV and work of separation 4.16 J/m², with a bare ionisation energy of 6.71 eV for InGaN₂ and Ti–N nearest across (its joined cell's furthest atom, of N, moved 0.31 Å; less sure, for charge in r²SCAN's own bands and a negative barrier)", "another pair of endings ties with the first, in this ranking or in the potential's alone, so its values could have come first"], "bonding": "shortest distance across 1.95 Å (Ti–N, the film's atom first); contacts within 1.17 times their covalent radii and 0.7 Å of both atoms' shortest: Ti–N 18.8 per nm² at 1.95–2.02 Å", "structure": {"cell_A": [[5.45, 0.0, 0.0], [0.0, 5.848, 0.0], [0.0, 0.0, 51.2]], "symbols": "Ga Ga N N In In N N Ga Ga N N In In N N Ga Ga N N In In N N Ga Ga N N In In N N Ga Ga N N In In N N Ga Ga N N In In N N Ga Ga N N In In N N Al Ti C Ti Al Ti C Ti C Ti Al Ti C Ti Al Ti C Ti C Ti Al Ti C Ti Al Ti C Ti C Ti Al Ti C Ti Al Ti C Ti C Ti", "substrate_atoms": 56, "positions_from_the_learned_potential_A": [[2.82, 3.64, 6.92], [0.09, 2.21, 6.92], [4.62, 3.78, 6.59], [1.89, 2.07, 6.59], [5.43, 4.88, 8.23], [2.7, 0.97, 8.23], [2.15, 4.76, 8.33], [4.87, 1.09, 8.33], [2.74, 3.85, 10.01], [0.01, 2.0, 10.01], [4.68, 3.78, 9.95], [1.96, 2.07, 9.96], [0.0, 4.84, 11.64], [2.73, 1.01, 11.64], [2.17, 4.77, 11.64], [4.9, 1.08, 11.64], [2.73, 3.86, 13.31], [0.01, 1.99, 13.31], [4.68, 3.76, 13.31], [1.95, 2.09, 13.31], [0.0, 4.84, 14.98], [2.73, 1.01, 14.98], [2.17, 4.77, 14.98], [4.9, 1.08, 14.98], [2.73, 3.86, 16.65], [0.01, 1.99, 16.65], [4.68, 3.76, 16.65], [1.95, 2.09, 16.65], [0.0, 4.84, 18.32], [2.73, 1.01, 18.32], [2.17, 4.77, 18.32], [4.9, 1.08, 18.32], [2.73, 3.86, 20.0], [0.01, 1.99, 20.0], [4.68, 3.76, 20.0], [1.95, 2.09, 20.0], [0.0, 4.84, 21.67], [2.73, 1.01, 21.67], [2.17, 4.77, 21.67], [4.9, 1.08, 21.67], [2.73, 3.86, 23.34], [0.01, 1.99, 23.34], [4.68, 3.76, 23.34], [1.95, 2.09, 23.34], [5.44, 4.84, 25.0], [2.71, 1.02, 25.02], [2.16, 4.78, 24.99], [4.89, 1.08, 25.02], [2.69, 3.91, 26.7], [0.04, 2.05, 26.59], [4.63, 3.74, 26.7], [1.94, 2.11, 26.73], [5.44, 4.92, 28.34], [2.66, 0.72, 28.29], [2.51, 3.6, 29.59], [5.23, 2.19, 29.55], [0.78, 0.68, 44.61], [5.28, 5.07, 42.37], [1.64, 5.07, 41.2], [0.72, 0.68, 40.05], [5.24, 5.07, 37.79], [0.71, 0.69, 35.5], [1.64, 5.07, 34.42], [5.26, 5.07, 33.08], [0.73, 0.68, 31.82], [1.76, 5.01, 30.7], [0.78, 3.61, 44.61], [5.28, 2.15, 42.37], [1.64, 2.14, 41.2], [0.72, 3.61, 40.05], [5.24, 2.15, 37.79], [0.71, 3.61, 35.5], [1.64, 2.15, 34.41], [5.28, 2.16, 33.12], [0.73, 3.64, 31.84], [1.49, 2.26, 30.58], [3.51, 2.14, 44.61], [2.55, 0.68, 42.37], [4.36, 0.68, 41.2], [3.45, 2.15, 40.05], [2.52, 0.69, 37.79], [3.44, 2.15, 35.5], [4.36, 0.69, 34.42], [2.54, 0.7, 33.08], [3.46, 2.12, 31.83], [4.49, 0.76, 30.66], [3.51, 5.07, 44.61], [2.55, 3.61, 42.37], [4.36, 3.61, 41.2], [3.45, 5.07, 40.05], [2.52, 3.61, 37.79], [3.44, 5.07, 35.5], [4.36, 3.61, 34.41], [2.55, 3.6, 33.13], [3.47, 5.08, 31.83], [4.2, 3.51, 30.59]], "relaxed_positions_A": [[2.82, 3.64, 6.92], [0.09, 2.21, 6.92], [4.62, 3.78, 6.59], [1.89, 2.07, 6.59], [5.43, 4.88, 8.23], [2.7, 0.97, 8.23], [2.15, 4.76, 8.33], [4.87, 1.09, 8.33], [2.74, 3.85, 10.01], [0.01, 2.0, 10.01], [4.68, 3.78, 9.95], [1.96, 2.07, 9.96], [0.0, 4.84, 11.64], [2.73, 1.01, 11.64], [2.17, 4.77, 11.64], [4.9, 1.08, 11.64], [2.73, 3.86, 13.31], [0.01, 1.99, 13.31], [4.68, 3.76, 13.31], [1.95, 2.09, 13.31], [0.0, 4.84, 14.98], [2.73, 1.01, 14.98], [2.17, 4.77, 14.98], [4.9, 1.08, 14.98], [2.73, 3.86, 16.65], [0.01, 1.99, 16.65], [4.68, 3.76, 16.65], [1.95, 2.09, 16.65], [0.0, 4.84, 18.32], [2.73, 1.01, 18.32], [2.17, 4.77, 18.32], [4.9, 1.08, 18.32], [2.73, 3.86, 20.0], [0.01, 1.99, 20.0], [4.68, 3.76, 20.0], [1.95, 2.09, 20.0], [0.0, 4.84, 21.67], [2.73, 1.01, 21.67], [2.17, 4.77, 21.67], [4.9, 1.08, 21.67], [2.73, 3.86, 23.34], [0.01, 1.99, 23.34], [4.68, 3.76, 23.34], [1.95, 2.09, 23.34], [5.45, 4.83, 25.03], [2.69, 1.02, 25.05], [2.16, 4.78, 24.95], [4.87, 1.06, 24.99], [2.68, 3.98, 26.74], [0.06, 2.09, 26.47], [4.64, 3.74, 26.72], [1.93, 2.12, 26.76], [5.65, 4.56, 28.46], [2.61, 0.65, 28.34], [2.46, 3.72, 29.69], [5.21, 2.3, 29.61], [0.77, 0.76, 44.71], [5.26, 5.15, 42.47], [1.62, 5.15, 41.3], [0.7, 0.76, 40.15], [5.22, 5.15, 37.89], [0.7, 0.77, 35.6], [1.62, 5.16, 34.51], [5.24, 5.15, 33.17], [0.71, 0.77, 31.91], [1.73, 5.11, 30.85], [0.77, 3.68, 44.71], [5.26, 2.22, 42.47], [1.62, 2.22, 41.3], [0.7, 3.69, 40.15], [5.22, 2.23, 37.89], [0.7, 3.69, 35.6], [1.62, 2.23, 34.5], [5.25, 2.23, 33.2], [0.7, 3.71, 31.95], [1.48, 2.34, 30.67], [3.49, 2.22, 44.71], [2.53, 0.76, 42.47], [4.34, 0.76, 41.3], [3.43, 2.22, 40.15], [2.5, 0.77, 37.89], [3.42, 2.23, 35.6], [4.35, 0.76, 34.51], [2.52, 0.78, 33.17], [3.43, 2.2, 31.92], [4.47, 0.84, 30.72], [3.49, 5.15, 44.71], [2.53, 3.69, 42.47], [4.34, 3.69, 41.3], [3.43, 5.15, 40.15], [2.5, 3.69, 37.89], [3.42, 5.15, 35.6], [4.34, 3.69, 34.49], [2.53, 3.68, 33.23], [3.45, 5.18, 31.93], [4.16, 3.6, 30.72]], "largest_force_eV_per_A": 0.056}, "notes_on_the_results": {"warnings": ["The Fermi level has reached r²SCAN's own conduction band, whose carriers hold it back, so the barriers are less sure. The edges are read just behind the relaxed atoms.", "A negative barrier's size isn't reliable, since the edges were corrected after the charge had settled, and the k-mesh misses the band's extremum. It means that there is little or no barrier, and that the other is about the gap.", "The joined cell has rearranged, moving an atom of N in InGaN₂ by 1.8 Å, and another search could end elsewhere.", "The crystals have begun to react or mix, and the values include that. These atoms have lost at least half of their shortest bonds to their own crystal, and are bonded to the other: 1 In of InGaN₂ (from N to Ti) and 2 N of InGaN₂ (from In to Ti)."]}, "run_times": ["structure search with the learned potential PET-MAD and D3 (96 atoms): 332 s on 16 vCPUs (AMD EPYC).", "r²SCAN+rVV10 potentials and edges of a bulk crystal in our DFT code (8 atoms): 4 s on 16 vCPUs (AMD EPYC).", "HSE06 band edges of a bulk crystal in our DFT code (8 atoms): 22 s on 16 vCPUs (AMD EPYC).", "r²SCAN+rVV10 relaxation of a slab in our DFT code, 5 runs (40 to 96 atoms): 45 to 789 s each on 16 vCPUs (Intel Xeon).", "r²SCAN+rVV10 single point of a slab in our DFT code, 5 runs (40 to 96 atoms): 33 to 212 s each on 16 vCPUs (AMD EPYC, Intel Xeon)."]}